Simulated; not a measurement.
{"capacitor": "A film of polar (Pca2₁) ZrO₂ (111), 6 cation planes thick, at the polar bulk's lattice, between Ru(0001) electrodes, polarised upwards, with one O vacancy just above cation plane 4 (by its place in the cubic fluorite), on a site that is fourfold in the bulk", "model": "It's a periodic stack at 0 K, which starts as one domain with abrupt, coherent interfaces, though the search may move their outermost anions. One slab of the electrode joins the film's top to the next image's bottom, which shorts the capacitor. The cell's area is 45.7 Å², each plane has 4 of the film's cations, and the electrodes are strained onto it. Unless a change is named, the film starts stoichiometric, with each face ending in a whole plane of O, one for each outermost cation. Its polar axis is at about 55° to its normal. Polarisation is counted from the cubic fluorite's, with every O kept between its two planes of cations.", "method": "Plane-wave PAW DFT in VASP 6.6.1 at 520 eV, with 4 irreducible k-points, Gaussian smearing of 0.15 eV and no spin. For each face the learned potential PET-MAD proposed structures, from a basin-hopping search of the registry and the outermost atoms' places, at one orientation of the electrode. Where it found several low ones, they were ranked by three DFT steps each, in a film of 4 cation planes whose middle was held as in the bulk. The whole stack's atoms and its third cell vector were then relaxed in r²SCAN+rVV10, with PET-MAD proposing the steps. Every other method is a single point on that structure. In that relaxed stack PET-MAD tried 2 anions to take. After three DFT steps its best starts had 0.17 eV and 0.00 eV (from the unrelaxed site) over the one that was relaxed in r²SCAN+rVV10, as a neutral cell. The defect repeats every 46 Å² (2.2×10¹⁴ cm⁻²), with its nearest image 7.2 Å away. A defect can trade electrons with the electrodes, and a charged one is then a sheet of charge, which can cost more than a dilute one would. The O goes to O₂ at 0 K, with no zero-point energy or correction of the molecule's binding. Where atoms took each other's sites, the defect is given where it ended. The emptied site is carried with the cation planes beside it. The bands' shifts are those of the electrostatic potential at the cations. A barrier is the distance from the Fermi level to the film's band edge, extrapolated to its outermost cations along the straight line of the electrostatic potential at its middle's atoms, whose slope is the field. In a polar (001) fluorite that line is fitted with a tail from each face, which falls to 31% a plane, so its field is the one that the middle would have without the faces' distortions. r²SCAN+rVV10's edges are those of a crystal that repeats the film's middle, on a Γ-centred mesh and without spin–orbit coupling. A layer's offset is null where it lacks a fifth or more of the bulk's anions.", "known_errors": "These energies have no measured values to be checked against. Faces of nearly the same energy can have very different barriers, and the search can miss a lower one. Between HfO₂, Hf₀.₅Zr₀.₅O₂ and ZrO₂ on one electrode, beyond the usual shift between those films, 30% of the barriers differed by over 0.25 eV (14% of their mean), and the worst by 2.5 eV, which can reverse the change on switching. So such a difference may come from the face that was found, and not from the film or electrode.", "numerical_checks": "The relaxation took 6 DFT points, and left a largest force of 0.030 eV/Å. A single point with spin ended with moments of up to 0.04 µB, on Ru, and an energy 0.014 eV a cell lower.", "the_film's_bulk": {"lattice": "stress-free", "atoms_in_its_cell": 12, "that_cell's_r²SCAN+rVV10_edges_A": [5.269, 5.059, 5.081], "angles_deg": [90.0, 90.0, 90.0], "gaps_eV": {"r²SCAN+rVV10": 4.39, "PBEsol": 3.83, "LDA": 3.79, "RPBE": 3.93, "TASK": 5.1, "HSE06": 5.53}, "the_polar_phase's_r²SCAN+rVV10_polarisation_across_the_film_uC_per_cm2": 31.7, "its_PBEsol_optical_permittivity": 5.53}, "the_electrodes": {"crystal": "hcp Ru", "face": "Ru(0001)", "r²SCAN+rVV10_bulk_a_b_c_A": [2.699, 2.699, 4.255], "principal_strains_to_fit_the_film_percent": [3.1, 0.4], "atomic_planes": 6, "atoms_in_its_first_plane": {"Ru": 7}}, "energy_to_make_it_eV": {"r²SCAN+rVV10": 6.38, "PBEsol": 5.87, "LDA": 6.35, "RPBE": 5.36, "the_methods_agree_in_sign": "yes", "PBEsol_on_a_finer_k-mesh": 5.87, "r²SCAN+rVV10_with_spin": 6.36}, "without_the_defect": {"outcome": "It stays polar, with 112% of the bulk's polarisation across its middle.", "r²SCAN+rVV10_barriers_at_the_bottom_and_top_eV": {"for_electrons": [1.63, 1.86], "for_holes": [2.75, 2.52]}, "r²SCAN+rVV10_upward_field_MV_per_cm": 1.5}, "r²SCAN+rVV10_surroundings": {"the_emptied_site": {"height_above_the_bottom_cation_plane_A": 9.79, "its_nearest_atoms_before_A": "Zr 2.14; Zr 2.15; Zr 2.24; Zr 2.24; O 2.54; O 2.54; O 2.55; O 2.66", "and_after_A": "Zr 2.14; Zr 2.17; Zr 2.25; Zr 2.30; O 2.44; O 2.44; O 2.49; O 2.62"}, "electrons_that_the_electrode's_own_atoms_gain_at_the_bottom_and_top_by_Bader": [0.02, 0.06], "cation_planes_from_the_bottom": {"height_A": [0.0, 2.98, 5.94, 8.89, 11.85, 14.78], "cations'_offset_above_their_layer's_anions_A": [0.16, 0.19, 0.18, 0.18, 0.21, 0.26], "that_offset_in_the_bulk_A": [0.17, 0.17, 0.17, 0.17, 0.17, 0.17], "states_at_the_Fermi_level_per_eV_and_cation": [0.088, 0.0054, 0.018, 0.26, 0.1, 0.12], "cations'_mean_Bader_charge_e": [2.58, 2.68, 2.68, 2.47, 2.62, 2.51], "that_offset_without_the_defect_A": [0.17, 0.19, 0.18, 0.19, 0.18, 0.23], "the_defect's_shift_of_the_bands_against_the_Fermi_level_eV": [-0.01, -0.05, -0.11, 0.11, -0.08, -0.02]}}, "r²SCAN+rVV10_structure": {"formula": "O47Zr24Ru42", "cell_A": [[-3.504, 6.256, 0.0], [-7.305, 0.0, 0.0], [1.743, 1.494, 30.825]], "only_these_atoms_are_printed": "those within 4.5 Å of the defect", "the_emptied_site_x_y_z_A": [-8.72, 5.51, 9.79], "atoms_x_y_z_A": "Zr -5.17 1.23 6.09; O -10.48 6.25 6.48; O -3.21 1.05 6.88; O -7.64 4.72 7.68; O -8.05 1.79 7.90; O -3.02 4.30 8.11; O -5.34 1.16 8.27; O -5.21 5.44 8.63; Zr -7.08 0.06 8.72; Zr -3.49 0.11 8.87; Zr -4.88 3.31 8.94; Zr -8.65 3.39 9.01; O -3.14 2.14 9.45; O -6.69 3.15 9.84; O -7.62 0.58 10.61; O -4.25 3.97 10.84; O -3.06 0.10 11.00; O -8.84 3.48 11.14; O -5.19 1.32 11.56; Zr -3.23 2.20 11.65; Zr -7.00 2.26 11.78; Zr -8.36 5.44 11.92; Zr -4.85 5.52 12.03; O -6.60 4.27 12.44; O -10.19 5.43 12.83; O -7.64 6.14 13.79"}, "run_times": ["r²SCAN+rVV10 relaxation of the film's bulk crystal in VASP (12 atoms): 715 s on 32 vCPUs (AMD EPYC).", "r²SCAN+rVV10, PBEsol, LDA, RPBE, TASK band edges of the film's bulk crystal in VASP (12 atoms): 106 s on 32 vCPUs (AMD EPYC).", "HSE06 band edges of the film's bulk crystal in VASP (12 atoms): 2,530 s on 32 vCPUs (AMD EPYC).", "r²SCAN+rVV10 Berry phases and PBEsol optical permittivity of the film's bulk crystal in VASP (12 atoms): 964 s on 32 vCPUs (AMD EPYC).", "r²SCAN+rVV10 relaxation of an electrode's bulk crystal in VASP (2 atoms): 217 s on 16 vCPUs (AMD EPYC).", "r²SCAN+rVV10 relaxation and single points of a molecule in VASP (2 atoms): 313 s on 16 vCPUs (AMD EPYC).", "search for an interface's structure with the learned potential PET-MAD, 2 runs (78 atoms): 400 to 442 s each on 32 vCPUs (AMD EPYC).", "first relaxation of a capacitor with the learned potential PET-MAD, 5 runs (90 to 114 atoms): 13 to 20 s each on 8 vCPUs (AMD EPYC, Intel Xeon).", "r²SCAN+rVV10 relaxation of a capacitor in VASP, with steps from PET-MAD, 8 runs (90 to 114 atoms): 1,724 to 3,549 s each on 32 vCPUs (AMD EPYC, Intel Xeon).", "search for a defect's site with the learned potential PET-MAD (114 atoms): 137 s on 32 vCPUs (AMD EPYC).", "r²SCAN+rVV10 single point of a capacitor in VASP, with Bader charges by critic2, 2 runs (113 to 114 atoms): 679 to 1,131 s each on 32 vCPUs (AMD EPYC).", "PBEsol, LDA, RPBE single points of a capacitor in VASP, 2 runs (113 to 114 atoms): 1,164 to 1,238 s each on 32 vCPUs (AMD EPYC).", "PBEsol single point of a capacitor in VASP, 2 runs (113 to 114 atoms): 878 to 1,152 s each on 32 vCPUs (AMD EPYC).", "r²SCAN+rVV10 single point of a capacitor with spin in VASP, 2 runs (113 to 114 atoms): 1,654 to 1,905 s each on 32 vCPUs (AMD EPYC).", "TASK single point of a capacitor in VASP (114 atoms): 1,017 s on 32 vCPUs (AMD EPYC).", "r²SCAN+rVV10 band edges and Berry phase of a crystal that repeats the film's middle in VASP (12 atoms): 120 s on 32 vCPUs (AMD EPYC)."]}